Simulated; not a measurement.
{"formula": "Fr2ZrBr6", "space_group": "Fm-3m", "property": "effective masses", "method": {"name": "r²SCAN+rVV10 without spin–orbit coupling or phonons, as the bare bands' conductivity masses, averaged over each edge's carriers at 300 K", "program": "The DFT code and BoltzTraP2 26.3.1", "known_error": "In our tests against HSE06 with spin–orbit coupling, r²SCAN's mean masses were 8% off for the electrons of 12 semiconductors and 13% off for the holes of nine, which were mostly too light."}, "notes": ["The distance to the next band is the least at one k-point, among the states within 0.1 eV of the edge.", "Spin–orbit coupling on its heavy atoms can change the masses markedly.", "Spin–orbit coupling splits a degenerate valence top, and in our tests on nine cubic crystals made the holes' density-of-states mass 1.8 times lighter.", "The remaining notes are on the crystal's structure and ground state.", "Nearly all the compounds of Fr from which the hull is built are copies of like elements' compounds, so a missing competing phase is likelier than usual.", "The gap of a halide in r²SCAN+rVV10 is typically 25 to 35% too narrow, by our tests."], "structure": {"cell": {"a": 10.899}, "sites": [["Fr", "8c", 0.25, 0.25, 0.25], ["Zr", "4a", 0, 0, 0], ["Br", "24e", 0.2418, 0, 0]], "relaxed_in": "r²SCAN+rVV10", "starting_structure": "a guess, made by putting other elements into another crystal's structure, with its cell estimated from like compounds, by learned potentials and a fit to DFT's volumes"}, "values": {"electron_mass_mₑ": 2.1, "electron_density_of_states_mass_mₑ": 5.7, "effective_density_of_conduction_states_at_300_K_per_cm3": 3.4e+20, "conduction_bottom_at": "X", "distance_to_the_next_conduction_band_eV": 0.0, "hole_mass_mₑ": 1.8, "hole_density_of_states_mass_mₑ": 7.1, "effective_density_of_valence_states_at_300_K_per_cm3": 4.7e+20, "valence_top_at": "Γ", "distance_to_the_next_valence_band_eV": 0.0}, "ground_state": {"method": "r²SCAN+rVV10", "program": "dft", "energy_above_hull_meV_per_atom": 0, "magnetic_order": "none"}, "notes_on_the_results": {"notes": ["Three bands meet at the valence top, to within 5 meV."]}, "run_times": {"this_property": ["r²SCAN+rVV10 single point with band energies, 3 runs (9 atoms, 3×3×3 k-mesh): from 11 s (bands at 1 k-point) to 16 s (bands at 16 k-points) on 4 vCPUs (Intel Xeon), summing to 40 s.", "r²SCAN+rVV10 single point with band energies, 4 runs (9 atoms, 3×3×3 k-mesh): from 7 s (bands at 80 k-points) to 46 s (bands at 320 k-points) on 16 vCPUs, summing to 85 s.", "BoltzTraP2, band interpolation and Boltzmann transport (9 atoms, 9 bands, 232 irreducible k-points): 11 s on 4 vCPUs (Intel Xeon).", "Together these used 26 vCPU-minutes."]}}